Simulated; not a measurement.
{"series": "A film of monoclinic (P2₁/c) ZrO₂ (001), 8 cation planes thick, at the polar bulk's lattice, between two like electrodes", "what_changes": "both electrodes", "about": "These values are gathered from the members' own records, and the series may have further members that aren't given here. A pair of members is compared in the methods that have both. The methods disagree on it if two put it in opposite orders, each by more than any stated margin, and it's otherwise too close to tell if one is within that margin. Signs are counted likewise. A percentage is null where the mean size is within the margin. Agreement between methods doesn't show that they're right.", "quantities": [{"quantity": "the mean of the two faces' electron barriers, with HSE06's band edges, in eV", "methods_and_checks": ["Each is a shorted, periodic stack at 0 K, relaxed in r²SCAN+rVV10 in VASP from one domain, with interfaces that the learned potential PET-MAD proposed. The other methods are single points on that structure. The electrodes are strained onto the film, by amounts and in cells that can differ between members. An alloy is one ordered arrangement. A stack with an electrode of pure Fe, Co or Ni has collinear spin, and any other has no spin, even if it's magnetic. A barrier is the distance from the Fermi level to the film's band edge, extrapolated to its outermost cations along the straight line of the electrostatic potential at its middle's atoms, whose slope is the field. In a polar (001) fluorite that line is fitted with a tail from each face, which falls to 31% a plane, so its field is the one that the middle would have without the faces' distortions. The values with HSE06's edges are r²SCAN+rVV10's, moved by HSE06's shift of the edge in the film's bulk, so for one bulk their changes are r²SCAN+rVV10's own. These ideal interfaces miss our marks against measured ones, which are rough, oxidised and full of defects. Our 52 barriers with HSE06's edges are a mean of 0.6 eV (28%) off, counting three that we couldn't calculate as wholly wrong, and their changes between electrodes 0.47 eV (94%), with 71% of signs right. In GaN the Fermi level always came out too near the valence band, by up to 1.2 eV. In our own tests, HSE06 in the whole stack differed from its edges alone by a mean of 0.15 eV, and by up to 0.7 (25%). An electrode twice as thick moved two stacks' barriers by up to 0.07 eV (3%), and Quantum ESPRESSO matched VASP's PBEsol barriers to a mean of 0.01 eV (under 1%). Faces of nearly the same energy can have very different barriers, and the search can miss a lower one. Between HfO₂, Hf₀.₅Zr₀.₅O₂ and ZrO₂ on one electrode, beyond the usual shift between those films, 30% of the barriers differed by over 0.25 eV (14% of their mean), and the worst by 2.5 eV, which can reverse the change on switching. So such a difference may come from the face that was found, and not from the film or electrode."], "members": [{"member": "Ir(110)", "note": "Its cell has 80 Å², with an electrode strained by up to 3%.", "HSE06's edges on r²SCAN+rVV10's line-up": 1.8}, {"member": "Mo(110)", "note": "Its cell has 80 Å², with an electrode strained by up to 3%. The film is reconstructed at a face, which can move a barrier by several tenths of an eV.", "HSE06's edges on r²SCAN+rVV10's line-up": 1.32}, {"member": "Ni(001)", "note": "Its cell has 53 Å², with an electrode strained by up to 3%.", "HSE06's edges on r²SCAN+rVV10's line-up": 1.49}, {"member": "O-ended IrO₂(100)", "note": "Its cell has 80 Å², with an electrode strained by up to 4%. The film is reconstructed at a face, which can move a barrier by several tenths of an eV. It has doubts on a change in the film itself.", "HSE06's edges on r²SCAN+rVV10's line-up": 2.47}, {"member": "O-ended RuO₂(100)", "note": "Its cell has 80 Å², with an electrode strained by up to 4%. The film is reconstructed at a face, which can move a barrier by several tenths of an eV. It has doubts on spin and a change in the film itself.", "HSE06's edges on r²SCAN+rVV10's line-up": 2.96}, {"member": "Pt(110)", "note": "Its cell has 80 Å², with an electrode strained by up to 5%. The film is reconstructed at a face, which can move a barrier by several tenths of an eV. It has doubts on a distorted electrode.", "HSE06's edges on r²SCAN+rVV10's line-up": 2.12}, {"member": "Rh(110)", "note": "Its cell has 80 Å², with an electrode strained by up to 2%.", "HSE06's edges on r²SCAN+rVV10's line-up": 1.78}, {"member": "Ru(0001)", "note": "Its cell has 80 Å², with an electrode strained by up to 5%.", "HSE06's edges on r²SCAN+rVV10's line-up": 1.52}, {"member": "RuAl(110)", "note": "Its cell has 80 Å², with an electrode strained by up to 4%.", "HSE06's edges on r²SCAN+rVV10's line-up": 1.49}, {"member": "Si-ended CoSi₂(001)", "note": "Its cell has 27 Å², with an electrode strained by up to 5%. The film is reconstructed at a face, which can move a barrier by several tenths of an eV.", "HSE06's edges on r²SCAN+rVV10's line-up": 1.07}, {"member": "Ta-ended TaN(111)", "note": "Its cell has 80 Å², with an electrode strained by up to 2%. The film is reconstructed at a face, which can move a barrier by several tenths of an eV. It has doubts on a distorted electrode and a band edge that may pin a lower method.", "HSE06's edges on r²SCAN+rVV10's line-up": 0.74}, {"member": "Ti-ended TiN(111)", "note": "Its cell has 80 Å², with an electrode strained by up to 2%. The film is reconstructed at a face, which can move a barrier by several tenths of an eV. It has doubts on spin, carriers that may spill into the film in r²SCAN+rVV10 and a barrier that electrons in the film probably pin.", "HSE06's edges on r²SCAN+rVV10's line-up": 0.83}, {"member": "W(110)", "note": "Its cell has 80 Å², with an electrode strained by up to 3%. The film is reconstructed at a face, which can move a barrier by several tenths of an eV.", "HSE06's edges on r²SCAN+rVV10's line-up": 1.28}]}, {"quantity": "the mean of the two faces' electron barriers, in eV", "methods_and_checks": ["Each is a shorted, periodic stack at 0 K, relaxed in r²SCAN+rVV10 in VASP from one domain, with interfaces that the learned potential PET-MAD proposed. The other methods are single points on that structure. The electrodes are strained onto the film, by amounts and in cells that can differ between members. An alloy is one ordered arrangement. A stack with an electrode of pure Fe, Co or Ni has collinear spin, and any other has no spin, even if it's magnetic. A barrier is the distance from the Fermi level to the film's band edge, extrapolated to its outermost cations along the straight line of the electrostatic potential at its middle's atoms, whose slope is the field. In a polar (001) fluorite that line is fitted with a tail from each face, which falls to 31% a plane, so its field is the one that the middle would have without the faces' distortions. These ideal interfaces miss our marks against measured ones, which are rough, oxidised and full of defects. Our 52 barriers with HSE06's edges are a mean of 0.6 eV (28%) off, counting three that we couldn't calculate as wholly wrong, and their changes between electrodes 0.47 eV (94%), with 71% of signs right. In GaN the Fermi level always came out too near the valence band, by up to 1.2 eV. In our own tests, HSE06 in the whole stack differed from its edges alone by a mean of 0.15 eV, and by up to 0.7 (25%). An electrode twice as thick moved two stacks' barriers by up to 0.07 eV (3%), and Quantum ESPRESSO matched VASP's PBEsol barriers to a mean of 0.01 eV (under 1%). Faces of nearly the same energy can have very different barriers, and the search can miss a lower one. Between HfO₂, Hf₀.₅Zr₀.₅O₂ and ZrO₂ on one electrode, beyond the usual shift between those films, 30% of the barriers differed by over 0.25 eV (14% of their mean), and the worst by 2.5 eV, which can reverse the change on switching. So such a difference may come from the face that was found, and not from the film or electrode."], "members": [{"member": "Ir(110)", "note": "Its cell has 80 Å², with an electrode strained by up to 3%.", "r²SCAN+rVV10": 1.41, "PBEsol": 1.17, "LDA": 1.12, "RPBE": 1.24, "TASK": 1.79}, {"member": "Mo(110)", "note": "Its cell has 80 Å², with an electrode strained by up to 3%. The film is reconstructed at a face, which can move a barrier by several tenths of an eV.", "r²SCAN+rVV10": 0.93, "PBEsol": 0.73, "LDA": 0.68, "RPBE": 0.8, "TASK": 1.25}, {"member": "Ni(001)", "note": "Its cell has 53 Å², with an electrode strained by up to 3%.", "r²SCAN+rVV10": 1.1, "PBEsol": 0.96, "LDA": 0.93, "RPBE": 1.01}, {"member": "O-ended IrO₂(100)", "note": "Its cell has 80 Å², with an electrode strained by up to 4%. The film is reconstructed at a face, which can move a barrier by several tenths of an eV. It has doubts on a change in the film itself.", "r²SCAN+rVV10": 2.09, "PBEsol": 1.67, "LDA": 1.63, "RPBE": 1.79, "TASK": 2.62}, {"member": "O-ended RuO₂(100)", "note": "Its cell has 80 Å², with an electrode strained by up to 4%. The film is reconstructed at a face, which can move a barrier by several tenths of an eV. It has doubts on spin and a change in the film itself.", "r²SCAN+rVV10": 2.57, "PBEsol": 2.15, "LDA": 2.11, "RPBE": 2.27, "TASK": 3.09}, {"member": "Pt(110)", "note": "Its cell has 80 Å², with an electrode strained by up to 5%. The film is reconstructed at a face, which can move a barrier by several tenths of an eV. It has doubts on a distorted electrode.", "r²SCAN+rVV10": 1.73, "PBEsol": 1.48, "LDA": 1.43, "RPBE": 1.55, "TASK": 2.16}, {"member": "Rh(110)", "note": "Its cell has 80 Å², with an electrode strained by up to 2%.", "r²SCAN+rVV10": 1.39, "PBEsol": 1.15, "LDA": 1.11, "RPBE": 1.22, "TASK": 1.74}, {"member": "Ru(0001)", "note": "Its cell has 80 Å², with an electrode strained by up to 5%.", "r²SCAN+rVV10": 1.13, "PBEsol": 0.92, "LDA": 0.88, "RPBE": 1.0, "TASK": 1.46}, {"member": "RuAl(110)", "note": "Its cell has 80 Å², with an electrode strained by up to 4%.", "r²SCAN+rVV10": 1.1, "PBEsol": 0.89, "LDA": 0.84, "RPBE": 0.97, "TASK": 1.44}, {"member": "Si-ended CoSi₂(001)", "note": "Its cell has 27 Å², with an electrode strained by up to 5%. The film is reconstructed at a face, which can move a barrier by several tenths of an eV.", "r²SCAN+rVV10": 0.68, "PBEsol": 0.5, "LDA": 0.43, "RPBE": 0.59, "TASK": 1.04}, {"member": "Ta-ended TaN(111)", "note": "Its cell has 80 Å², with an electrode strained by up to 2%. The film is reconstructed at a face, which can move a barrier by several tenths of an eV. It has doubts on a distorted electrode and a band edge that may pin a lower method.", "r²SCAN+rVV10": 0.35, "PBEsol": 0.21, "LDA": 0.19, "RPBE": 0.27, "TASK": 0.6}, {"member": "Ti-ended TiN(111)", "note": "Its cell has 80 Å², with an electrode strained by up to 2%. The film is reconstructed at a face, which can move a barrier by several tenths of an eV. It has doubts on spin, carriers that may spill into the film in r²SCAN+rVV10 and a barrier that electrons in the film probably pin.", "r²SCAN+rVV10": 0.44, "PBEsol": 0.32, "LDA": 0.3, "RPBE": 0.38, "TASK": 0.63}, {"member": "W(110)", "note": "Its cell has 80 Å², with an electrode strained by up to 3%. The film is reconstructed at a face, which can move a barrier by several tenths of an eV.", "r²SCAN+rVV10": 0.89, "PBEsol": 0.67, "LDA": 0.62, "RPBE": 0.75, "TASK": 1.22}], "agreement": {"margin": 0.05, "all methods": {"on_each_member's_sign": {"agree": 13, "disagree": 0}, "on_each_pair's_order": {"agree": 72, "disagree": 0, "too_close_to_tell": 6}}, "PBEsol against r²SCAN+rVV10": {"on_each_member's_sign": {"agree": 13, "disagree": 0}, "on_each_pair's_order": {"agree": 73, "disagree": 0, "too_close_to_tell": 5}, "mean_difference": -0.23, "mean_absolute_difference_as_percent_of_the_mean_size": 18.9, "mean_absolute_difference_in_changes_between_members_as_percent_of_their_mean_size": 13.8}, "LDA against r²SCAN+rVV10": {"on_each_member's_sign": {"agree": 13, "disagree": 0}, "on_each_pair's_order": {"agree": 73, "disagree": 0, "too_close_to_tell": 5}, "mean_difference": -0.272, "mean_absolute_difference_as_percent_of_the_mean_size": 22.4, "mean_absolute_difference_in_changes_between_members_as_percent_of_their_mean_size": 14.6}, "RPBE against r²SCAN+rVV10": {"on_each_member's_sign": {"agree": 13, "disagree": 0}, "on_each_pair's_order": {"agree": 73, "disagree": 0, "too_close_to_tell": 5}, "mean_difference": -0.152, "mean_absolute_difference_as_percent_of_the_mean_size": 12.5, "mean_absolute_difference_in_changes_between_members_as_percent_of_their_mean_size": 11.4}, "TASK against r²SCAN+rVV10": {"on_each_member's_sign": {"agree": 12, "disagree": 0}, "on_each_pair's_order": {"agree": 62, "disagree": 0, "too_close_to_tell": 4}, "mean_difference": 0.361, "mean_absolute_difference_as_percent_of_the_mean_size": 29.4, "mean_absolute_difference_in_changes_between_members_as_percent_of_their_mean_size": 14.4}}}, {"quantity": "the energy over the polar capacitor's, in meV per formula unit", "methods_and_checks": ["Each is a shorted, periodic stack at 0 K, relaxed in r²SCAN+rVV10 in VASP from one domain, with interfaces that the learned potential PET-MAD proposed. The other methods are single points on that structure. The electrodes are strained onto the film, by amounts and in cells that can differ between members. An alloy is one ordered arrangement. A stack with an electrode of pure Fe, Co or Ni has collinear spin, and any other has no spin, even if it's magnetic. These energies have no measured values to be checked against. Faces of nearly the same energy can have very different barriers, and the search can miss a lower one. Between HfO₂, Hf₀.₅Zr₀.₅O₂ and ZrO₂ on one electrode, beyond the usual shift between those films, 30% of the barriers differed by over 0.25 eV (14% of their mean), and the worst by 2.5 eV, which can reverse the change on switching. So such a difference may come from the face that was found, and not from the film or electrode."], "members": [{"member": "Ir(110)", "note": "Its cell has 80 Å², with an electrode strained by up to 3%.", "r²SCAN+rVV10": -24.35, "PBEsol": -42.62, "LDA": -25.47, "RPBE": -99.47}, {"member": "Mo(110)", "note": "Its cell has 80 Å², with an electrode strained by up to 3%. The film is reconstructed at a face, which can move a barrier by several tenths of an eV.", "r²SCAN+rVV10": -6.93, "PBEsol": -20.56, "LDA": -7.13, "RPBE": -67.31}, {"member": "Ni(001)", "note": "Its cell has 53 Å², with an electrode strained by up to 3%.", "r²SCAN+rVV10": -44.29, "PBEsol": -67.98, "LDA": -53.49, "RPBE": -118.0}, {"member": "Pt(110)", "note": "Its cell has 80 Å², with an electrode strained by up to 5%. The film is reconstructed at a face, which can move a barrier by several tenths of an eV. It has doubts on a distorted electrode.", "r²SCAN+rVV10": -14.4, "PBEsol": -31.14, "LDA": -14.95, "RPBE": -85.53}, {"member": "Rh(110)", "note": "Its cell has 80 Å², with an electrode strained by up to 2%.", "r²SCAN+rVV10": -32.29, "PBEsol": -45.32, "LDA": -30.12, "RPBE": -96.1}, {"member": "Ru(0001)", "note": "Its cell has 80 Å², with an electrode strained by up to 5%.", "r²SCAN+rVV10": -20.65, "PBEsol": -41.62, "LDA": -29.67, "RPBE": -85.81}, {"member": "RuAl(110)", "note": "Its cell has 80 Å², with an electrode strained by up to 4%.", "r²SCAN+rVV10": -31.4, "PBEsol": -44.8, "LDA": -33.47, "RPBE": -84.79}, {"member": "Si-ended CoSi₂(001)", "note": "Its cell has 27 Å², with an electrode strained by up to 5%. The film is reconstructed at a face, which can move a barrier by several tenths of an eV.", "r²SCAN+rVV10": -12.24, "PBEsol": -31.16, "LDA": -16.79, "RPBE": -75.06}, {"member": "Ta-ended TaN(111)", "note": "Its cell has 80 Å², with an electrode strained by up to 2%. The film is reconstructed at a face, which can move a barrier by several tenths of an eV. It has doubts on a distorted electrode and a band edge that may pin a lower method.", "r²SCAN+rVV10": -21.51, "PBEsol": -34.96, "LDA": -33.57, "RPBE": -39.61}, {"member": "Ti-ended TiN(111)", "note": "Its cell has 80 Å², with an electrode strained by up to 2%. The film is reconstructed at a face, which can move a barrier by several tenths of an eV. It has doubts on spin, carriers that may spill into the film in r²SCAN+rVV10 and a barrier that electrons in the film probably pin.", "r²SCAN+rVV10": 0.12, "PBEsol": -16.19, "LDA": 2.73, "RPBE": -67.53}, {"member": "W(110)", "note": "Its cell has 80 Å², with an electrode strained by up to 3%. The film is reconstructed at a face, which can move a barrier by several tenths of an eV.", "r²SCAN+rVV10": -6.73, "PBEsol": -19.19, "LDA": -9.18, "RPBE": -48.33}], "agreement": {"margin": 3.0, "all methods": {"on_each_member's_sign": {"agree": 10, "disagree": 0, "too_close_to_tell": 1}, "on_each_pair's_order": {"agree": 34, "disagree": 13, "too_close_to_tell": 8}}, "PBEsol against r²SCAN+rVV10": {"on_each_member's_sign": {"agree": 10, "disagree": 0, "too_close_to_tell": 1}, "on_each_pair's_order": {"agree": 46, "disagree": 0, "too_close_to_tell": 9}, "mean_difference": -16.4, "mean_absolute_difference_as_percent_of_the_mean_size": 84.2, "mean_absolute_difference_in_changes_between_members_as_percent_of_their_mean_size": 27.3}, "LDA against r²SCAN+rVV10": {"on_each_member's_sign": {"agree": 10, "disagree": 0, "too_close_to_tell": 1}, "on_each_pair's_order": {"agree": 46, "disagree": 2, "too_close_to_tell": 7}, "mean_difference": -3.31, "mean_absolute_difference_as_percent_of_the_mean_size": 21.4, "mean_absolute_difference_in_changes_between_members_as_percent_of_their_mean_size": 36.0}, "RPBE against r²SCAN+rVV10": {"on_each_member's_sign": {"agree": 10, "disagree": 0, "too_close_to_tell": 1}, "on_each_pair's_order": {"agree": 38, "disagree": 8, "too_close_to_tell": 9}, "mean_difference": -59.4, "mean_absolute_difference_as_percent_of_the_mean_size": 303.8, "mean_absolute_difference_in_changes_between_members_as_percent_of_their_mean_size": 112.7}}}]}